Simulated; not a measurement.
{"formula": "NaCmNb4O12", "space_group": "I4/mmm", "property": "magnetic ground state among collinear orders", "method": {"name": "r²SCAN", "program": "dft", "known_error": "On compounds of Ce, Yb and the actinides in our tests, it told rightly whether a magnet has a net moment or is an antiferromagnet in 29 of 41, and gave moments to 30 of 43 that have no magnetic order."}, "notes": ["The moments are spins alone, and a site's is that within a sphere whose radius is about 0.4 of its atom's shortest bond.", "The values with spin–orbit coupling rest on a further run, with no atom moved and the spins started along c. All the others leave it out.", "Nearly all the compounds of Cm from which the hull is built are copies of like elements' compounds, so a missing competing phase is likelier than usual.", "The gap in r²SCAN is typically 20 to 30% too narrow, by our tests."], "caution": "Some of these results are doubtful; see the notes after them.", "structure": {"cell": {"a": 5.536, "c": 15.813}, "sites": [["Na", "2a", 0, 0, 0], ["Cm", "2b", 0, 0, 0.5], ["Nb", "8g", 0, 0.5, 0.1289], ["O", "4c", 0, 0.5, 0], ["O", "4d", 0, 0.5, 0.25], ["O", "16m", 0.2432, 0.2432, 0.3864]], "relaxed_in": "r²SCAN", "starting_structure": "a guess, made by putting other elements into another crystal's structure, with its cell estimated from like compounds, by learned potentials and a fit to DFT's volumes"}, "values": {"magnetic_order": "antiferromagnetic", "kind_of_order_is_decided_in_this_method": true, "net_moment_μB_per_formula_unit": 0.0, "site_moments_μB": {"Cm": [6.64, -6.64]}, "with_spin_orbit": {"sizes_of_spin_moments_μB": {"Cm": 6.47}}, "without_it_on_the_same_k_points": {"sizes_of_spin_moments_μB": {"Cm": 6.64}}, "list_of_orders": [{"order": "the ground state's order (spins opposed in all of the Cm–Cm pairs at 5.54 Å and half at 8.82 Å)", "energy_meV_per_magnetic_atom": -0.8}, {"order": "spins opposed in half of the Cm–Cm pairs at 5.54 Å and half at 8.82 Å", "energy_meV_per_magnetic_atom": -0.6}, {"order": "parallel spins", "energy_meV_per_magnetic_atom": 0}, {"order": "spins opposed in none of the Cm–Cm pairs at 5.54 Å and all at 8.82 Å", "energy_meV_per_magnetic_atom": 0.1}]}, "ground_state": {"method": "r²SCAN", "program": "dft", "energy_above_hull_meV_per_atom": 62}, "notes_on_the_results": {"notes": ["By their coarse meshes of k-points, the list's energies can be several meV off.", "The lowest orders that were compared lie within 1 meV per magnetic atom of each other, so in this method the crystal would order only below about 10 K, if at all, unless other pairs of spins couple more strongly.", "Spins are opposed in all of the Cm–Cm pairs at 5.54 Å and in none at 7.83 Å. The spins form alternating (110) layers, 3.9 Å apart. The pairs that O bridges at over 140° are Cm–O–Cm at 5.54 Å (180°), all opposed.", "This is the lowest state found from four collinear starts. The list's distances and energies, per Cm, are from rougher runs with fewer k-points, on the structure relaxed from parallel spins. With the full k-points, and relaxed only where that promised a gain, this state lies 0.9 meV per Cm below parallel spins. Relaxing this order promised next to no gain, so its structure is the one to which the parallel start relaxed."]}}